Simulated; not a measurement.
{"series": "Wet etching by water, helped by NH₃, with 3 further water molecules: Si–CH₃, with OH or OSiH₃ on the centre", "what_changes": "the number of OSiH₃ groups on the centre", "about": "These values are gathered from the members' own records, and the series may have further members that aren't given here. A pair of members is compared in the methods that have both. The methods disagree on it if two put it in opposite orders, each by more than any stated margin, and it's otherwise too close to tell if one is within that margin. Signs are counted likewise. A percentage is null where the mean size is within the margin. Agreement between methods doesn't show that they're right.", "quantities": [{"quantity": "the free-energy barrier at 25 °C, in kJ/mol, as the largest rise from the separate reactants, their complex or an intermediate", "methods_and_checks": ["Each cluster is a free molecule, whose name gives the bond that breaks after a dash, or as atoms 1 and 2 of its SMILES, and one step's rate isn't a film's etch rate. The functionals' values are def2-TZVPD single points by PySCF 2.15.1, in SMD water unless another continuum is named, on B3LYP-D4's structures, which a learned potential proposed, and with B3LYP-D4's vibrations. Any CCSD(T) is Psi4 1.11's DLPNO, with MP2's correction to the basis limit and ωB97M-V's solvation. The separate reactants are the cluster alone, and the etchant with its waters, each at 1 mol/L but for water, which is pure. Every method's barrier is along the path whose top is the lowest found by ωB97M-V, though it may start from a minimum beside that path, and every method's highest free energy is on that same path, which needn't be the lowest by the other methods. These calculations missed their check against measurements. ωB97M-V's barriers are 13 kJ/mol (17%) off on average for molecules in water, and order 49 of 53 clearly different pairs rightly, but its differences are about as far off as the measured ones are large. Against films' etch rates it's 27 kJ/mol (30%) off for Si, Ge and their compounds, and 44 (54%) too low for metals' oxides. It orders only 24 of 35 clear pairs of films rightly, and wrongly makes nitride faster than silica in dilute HF, and Ge slower than Si in H₂O₂.", "Water's own path also runs in such a bath, so a barrier above water's doesn't mean that this etchant slows the step."], "members": [{"member": "Si(OH)₃–CH₃", "note": "Associative.", "ωB97M-V": 162.6, "PBE0-D3(BJ)": 158.2, "r²SCAN-D4": 152.6, "LC-ωPBE-D3(BJ)": 172.9, "CCSD(T)": 171.0, "ωB97M-V in C-PCM": 160.6}, {"member": "Si(OSiH₃)(OH)₂–CH₃", "note": "Associative.", "ωB97M-V": 153.6, "PBE0-D3(BJ)": 148.9, "r²SCAN-D4": 141.0, "LC-ωPBE-D3(BJ)": 159.4, "ωB97M-V in C-PCM": 156.5}, {"member": "Si(OSiH₃)₂(OH)–CH₃", "note": "Associative.", "ωB97M-V": 164.6, "PBE0-D3(BJ)": 159.2, "r²SCAN-D4": 149.8, "LC-ωPBE-D3(BJ)": 168.9, "ωB97M-V in C-PCM": 167.7}, {"member": "Si(OSiH₃)₃–CH₃", "note": "Associative.", "ωB97M-V": 169.9, "PBE0-D3(BJ)": 166.7, "r²SCAN-D4": 157.1, "LC-ωPBE-D3(BJ)": 175.6, "ωB97M-V in C-PCM": 175.6}], "agreement": {"margin": 4.0, "all methods": {"on_each_member's_sign": {"agree": 4, "disagree": 0}, "on_each_pair's_order": {"agree": 4, "disagree": 0, "too_close_to_tell": 2}}, "PBE0-D3(BJ) against ωB97M-V": {"on_each_member's_sign": {"agree": 4, "disagree": 0}, "on_each_pair's_order": {"agree": 5, "disagree": 0, "too_close_to_tell": 1}, "mean_difference": -4.43, "mean_absolute_difference_as_percent_of_the_mean_size": 2.7, "mean_absolute_difference_in_changes_between_members_as_percent_of_their_mean_size": 13.6}, "r²SCAN-D4 against ωB97M-V": {"on_each_member's_sign": {"agree": 4, "disagree": 0}, "on_each_pair's_order": {"agree": 5, "disagree": 0, "too_close_to_tell": 1}, "mean_difference": -12.5, "mean_absolute_difference_as_percent_of_the_mean_size": 7.7, "mean_absolute_difference_in_changes_between_members_as_percent_of_their_mean_size": 28.7}, "LC-ωPBE-D3(BJ) against ωB97M-V": {"on_each_member's_sign": {"agree": 4, "disagree": 0}, "on_each_pair's_order": {"agree": 4, "disagree": 0, "too_close_to_tell": 2}, "mean_difference": 6.53, "mean_absolute_difference_as_percent_of_the_mean_size": 4.0, "mean_absolute_difference_in_changes_between_members_as_percent_of_their_mean_size": 35.6}, "ωB97M-V in C-PCM against ωB97M-V": {"on_each_member's_sign": {"agree": 4, "disagree": 0}, "on_each_pair's_order": {"agree": 5, "disagree": 0, "too_close_to_tell": 1}, "mean_difference": 2.42, "mean_absolute_difference_as_percent_of_the_mean_size": 2.1, "mean_absolute_difference_in_changes_between_members_as_percent_of_their_mean_size": 45.8}}}, {"quantity": "the path's highest free energy above the separate reactants at 25 °C, in kJ/mol", "methods_and_checks": ["Each cluster is a free molecule, whose name gives the bond that breaks after a dash, or as atoms 1 and 2 of its SMILES, and one step's rate isn't a film's etch rate. The functionals' values are def2-TZVPD single points by PySCF 2.15.1, in SMD water unless another continuum is named, on B3LYP-D4's structures, which a learned potential proposed, and with B3LYP-D4's vibrations. Any CCSD(T) is Psi4 1.11's DLPNO, with MP2's correction to the basis limit and ωB97M-V's solvation. The separate reactants are the cluster alone, and the etchant with its waters, each at 1 mol/L but for water, which is pure. Every method's barrier is along the path whose top is the lowest found by ωB97M-V, though it may start from a minimum beside that path, and every method's highest free energy is on that same path, which needn't be the lowest by the other methods. These calculations missed their check against measurements. ωB97M-V's barriers are 13 kJ/mol (17%) off on average for molecules in water, and order 49 of 53 clearly different pairs rightly, but its differences are about as far off as the measured ones are large. Against films' etch rates it's 27 kJ/mol (30%) off for Si, Ge and their compounds, and 44 (54%) too low for metals' oxides. It orders only 24 of 35 clear pairs of films rightly, and wrongly makes nitride faster than silica in dilute HF, and Ge slower than Si in H₂O₂.", "Water's own path also runs in such a bath, so a barrier above water's doesn't mean that this etchant slows the step."], "members": [{"member": "Si(OH)₃–CH₃", "ωB97M-V": 162.6, "PBE0-D3(BJ)": 158.2, "r²SCAN-D4": 152.6, "LC-ωPBE-D3(BJ)": 172.9, "CCSD(T)": 171.0, "ωB97M-V in C-PCM": 160.6}, {"member": "Si(OSiH₃)(OH)₂–CH₃", "ωB97M-V": 153.6, "PBE0-D3(BJ)": 148.9, "r²SCAN-D4": 141.0, "LC-ωPBE-D3(BJ)": 159.4, "ωB97M-V in C-PCM": 156.5}, {"member": "Si(OSiH₃)₂(OH)–CH₃", "ωB97M-V": 164.6, "PBE0-D3(BJ)": 159.2, "r²SCAN-D4": 149.8, "LC-ωPBE-D3(BJ)": 168.9, "ωB97M-V in C-PCM": 167.7}, {"member": "Si(OSiH₃)₃–CH₃", "ωB97M-V": 169.9, "PBE0-D3(BJ)": 166.7, "r²SCAN-D4": 157.1, "LC-ωPBE-D3(BJ)": 175.6, "ωB97M-V in C-PCM": 175.6}], "agreement": {"margin": 4.0, "all methods": {"on_each_member's_sign": {"agree": 4, "disagree": 0}, "on_each_pair's_order": {"agree": 4, "disagree": 0, "too_close_to_tell": 2}}, "PBE0-D3(BJ) against ωB97M-V": {"on_each_member's_sign": {"agree": 4, "disagree": 0}, "on_each_pair's_order": {"agree": 5, "disagree": 0, "too_close_to_tell": 1}, "mean_difference": -4.43, "mean_absolute_difference_as_percent_of_the_mean_size": 2.7, "mean_absolute_difference_in_changes_between_members_as_percent_of_their_mean_size": 13.6}, "r²SCAN-D4 against ωB97M-V": {"on_each_member's_sign": {"agree": 4, "disagree": 0}, "on_each_pair's_order": {"agree": 5, "disagree": 0, "too_close_to_tell": 1}, "mean_difference": -12.5, "mean_absolute_difference_as_percent_of_the_mean_size": 7.7, "mean_absolute_difference_in_changes_between_members_as_percent_of_their_mean_size": 28.7}, "LC-ωPBE-D3(BJ) against ωB97M-V": {"on_each_member's_sign": {"agree": 4, "disagree": 0}, "on_each_pair's_order": {"agree": 4, "disagree": 0, "too_close_to_tell": 2}, "mean_difference": 6.53, "mean_absolute_difference_as_percent_of_the_mean_size": 4.0, "mean_absolute_difference_in_changes_between_members_as_percent_of_their_mean_size": 35.6}, "ωB97M-V in C-PCM against ωB97M-V": {"on_each_member's_sign": {"agree": 4, "disagree": 0}, "on_each_pair's_order": {"agree": 5, "disagree": 0, "too_close_to_tell": 1}, "mean_difference": 2.42, "mean_absolute_difference_as_percent_of_the_mean_size": 2.1, "mean_absolute_difference_in_changes_between_members_as_percent_of_their_mean_size": 45.8}}}]}